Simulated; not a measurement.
{"series": "Selective deposition: Ru(PhEt)(Et-chd) [(1-ethyl-1,4-cyclohexadiene)(ethylbenzene)ruthenium] on a layer of BuPO₃H₂ [butylphosphonic acid] on each surface", "what_changes": "the surface", "about": "These values are gathered from the members' own records, and the series may have further members that aren't given here. A pair of members is compared in the methods that have both. The methods disagree on it if two put it in opposite orders, each by more than any stated margin, and it's otherwise too close to tell if one is within that margin. Signs are counted likewise. A percentage is null where the mean size is within the margin. Agreement between methods doesn't show that they're right.", "quantities": [{"quantity": "the whole precursor's adsorption energy on the full layer, in eV", "methods_and_checks": ["Plane-wave PAW DFT on slabs in the DFT code. Learned potentials proposed the structures, r²SCAN+rVV10 converged them, and any other method is a single point on those. Energies have no zero-point terms. Each member has the fastest of its searched reactions, by transition-state theory at 250 °C and 10 Pa, so the sort can change along the series. A product can fall back until its by-product leaves, or until a further step uses it up, which is assumed to take a second. An H atom that splits off an arriving molecule on a metal is assumed not to return. The layer is one packing in a small periodic cell, on an ideal slab, and a missing molecule repeats in every cell. A real layer has a range of gaps, and boundaries and dirt, and can spread aside to make room. A co-reactant can also change it, as by hydrolysing a silane's remaining ligands. So these numbers don't say whether a real film grows. No barrier in a layer has been checked against a measurement. Forty cases on layers were searched again, from another seed and with twice the effort. In r²SCAN+rVV10, 76 bound states moved by 0.06 eV on average (5% of the binding), and three were lower by 0.2 to 0.9 eV. 126 reactions' tops moved by 0.15 eV (13% of their mean distance from the gas's level): 12 were lower by 0.2 to 1.3 eV, and 14 higher by 0.2 to 1.0. So the fastest rate at 250 °C moved over a hundredfold on 17 of 75 faces. Both searches share their potentials and their rules for sites, and can miss the same path. These are calculated steps on ideal slabs, and no forecast of whether or where a film grows, even where the methods agree. A rule that we built on such steps called 22 of 50 published cases of selective deposition rightly (44%), where always saying “no selectivity” gets 25."], "members": [{"member": "amorphous SiO₂ with 4.1 OH per nm²", "r²SCAN+rVV10": -0.95, "rev-vdW-DF2": -0.87, "optB88-vdW": -1.23, "HSE06-D3(BJ)": -0.97}, {"member": "methylated amorphous SiO₂ (a model of SiOCH), with 2.8 Si–CH₃ and 1.4 OH per nm²", "r²SCAN+rVV10": -0.88, "rev-vdW-DF2": -0.85, "optB88-vdW": -1.21, "HSE06-D3(BJ)": -1.03}]}, {"quantity": "the energy of the fastest reaction's top on the full layer, from the reactants, in eV"}, {"quantity": "the whole precursor's adsorption energy on the layer with one molecule missing, in eV", "methods_and_checks": ["Plane-wave PAW DFT on slabs in the DFT code. Learned potentials proposed the structures, r²SCAN+rVV10 converged them, and any other method is a single point on those. Energies have no zero-point terms. Each member has the fastest of its searched reactions, by transition-state theory at 250 °C and 10 Pa, so the sort can change along the series. A product can fall back until its by-product leaves, or until a further step uses it up, which is assumed to take a second. An H atom that splits off an arriving molecule on a metal is assumed not to return. The layer is one packing in a small periodic cell, on an ideal slab, and a missing molecule repeats in every cell. A real layer has a range of gaps, and boundaries and dirt, and can spread aside to make room. A co-reactant can also change it, as by hydrolysing a silane's remaining ligands. So these numbers don't say whether a real film grows. No barrier in a layer has been checked against a measurement. Forty cases on layers were searched again, from another seed and with twice the effort. In r²SCAN+rVV10, 76 bound states moved by 0.06 eV on average (5% of the binding), and three were lower by 0.2 to 0.9 eV. 126 reactions' tops moved by 0.15 eV (13% of their mean distance from the gas's level): 12 were lower by 0.2 to 1.3 eV, and 14 higher by 0.2 to 1.0. So the fastest rate at 250 °C moved over a hundredfold on 17 of 75 faces. Both searches share their potentials and their rules for sites, and can miss the same path. These are calculated steps on ideal slabs, and no forecast of whether or where a film grows, even where the methods agree. A rule that we built on such steps called 22 of 50 published cases of selective deposition rightly (44%), where always saying “no selectivity” gets 25."], "members": [{"member": "amorphous SiO₂ with 4.1 OH per nm²", "r²SCAN+rVV10": -0.94, "rev-vdW-DF2": -0.89, "optB88-vdW": -1.44, "HSE06-D3(BJ)": -1.07}]}, {"quantity": "the energy of the fastest reaction's top on the layer with one molecule missing, from the reactants, in eV"}]}